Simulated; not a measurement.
{"property": "local vibrational modes of a defect", "host": "4H-SiC", "formula": "SiC", "defect": "a vacancy of Si paired with an interstitial F", "symbol": "v_Si–F_i", "charge": "-1", "space_group_of_the_host": "P6_3mc", "series": ["Local modes of an interstitial F paired with another defect, in 4H-SiC", "Local modes of v_Si–F_i in 4H-SiC, by charge", "Local modes of v_Si–F_i(-1) across hosts"], "method": "Every value is calculated by DFT, and not measured, in the plane-wave PAW program VASP 6.6.1, and is in the meta-GGA r²SCAN unless it's under another method's name. The cell has 96 sites, on the lattice of r²SCAN in our DFT code, with one mean-value k-point, a cutoff of 500 eV and the PAW files C_GW_new, F_GW_new and Si. Its charge has a uniform background, and its forces no correction for that. Each run began with a rough one in PBEsol, from neutral atoms, whose mismatch in charge can set off a BRMIX warning there. The form and spin that it starts from were the lowest at this charge in HSE06, in a search of many sites, shapes and spins in our DFT code, on an earlier build, in which this charge is stable for some Fermi levels. That leaves out states whose carrier spreads into the host's bands. Such a search misses a lower form in about 4% of cases. r²SCAN relaxed that start, and moved the light atom (F#1) by ±0.02 Å along three axes. The other force constants began as the perfect supercell's in r²SCAN, with guessed springs for new bonds. Those that a local mode needs were then calculated, by further moves along it, until at least 95% of it lay along calculated moves. That analysis is by our own code. To compare methods, the screened hybrid HSE06 and the GGAs PBEsol and RPBE were each set to relax the defect in that cell, and to move one light atom there along its stiffest axis. All keep that one lattice. Each method's own would change its values. There is no dispersion term, spin–orbit coupling, temperature or zero-point expansion of the lattice.", "lab_check": "For modes of heavier atoms, r²SCAN passed a check against 45 measured lines in semiconductors, with none in an oxide. It found no mode for one. Its harmonic values of the rest were 2.0% off on average and 9% at worst, and its changes between defects in one host were 8% off, with the right sign in 269 of the 270 that were over 3%. HSE06 was about 2% off, and PBEsol and RPBE 3 to 4% too low. Over both H and heavier atoms, 45 isotope shifts were 4.6% off. Most of the measured lines were read in abstracts, reviews and tables, and no mode in a gap of the host's bands was among them.", "known_error": "In 95 defects in oxides, nitrides and other crystals with wide gaps, a cell of about twice this size changed local modes by 0.5% on average and 2.6% at most, but for one that relaxed otherwise. A 2×2×2 k-mesh changed those of about 120 defects by 0.2% on average and 3% at most. Harder PAW files at 950 eV changed 115 defects' modes by 0.5% on average and 7% at most. Moving every atom changed three defects' by at most 0.2%. A mode near a band's edge can count as local in one cell and not in another, and one can be missed if it's weakly localised, above all in a gap, or if it lies mostly on a displaced neighbour. Under 1,000 cm⁻¹ HSE06's values, which come from its forces, are now and then rough. ", "definitions": "A local mode here lies outside the perfect crystal's phonon bands (over 1% above their top, or in a gap and 2.5% clear of them), and has at least 30% of its kinetic energy on the light atoms and their neighbours. The defect's other atoms may have modes of their own, which are given apart, and only where they were calculated and lie over 2% above the bands. The point group is that of the atoms within about 3 Å of the defect, to 0.05 Å. Modes that it makes degenerate are given as one, at their mean, since the cell's shape and its k-points can split them, and can lower the point group too. Wavenumbers are harmonic unless they're called anharmonic, and are for each element's commonest isotope. Whether a mode shows in infrared absorption or Raman scattering isn't calculated. A light atom's force constants and own wavenumbers are with every other atom held, along its three principal axes, and aren't lines of a spectrum. Its quartiles are those of the wavenumbers among which its kinetic energy along that axis is shared once all atoms move. Inside the host's bands these are rough, since they rest mostly on the perfect crystal's force constants, and are no sharp lines. A small v is a vacancy.", "notes": ["In the search another spin lay within about 0.1 eV, so its spin is undecided."], "structure_in_r²SCAN": {"shape": "One F lies 0.67 Å from a 4-fold site of Si, with 1 C at 1.44 Å.", "point_group": "Cs", "atoms_Å": {"F#1": "0.000 0.000 0.000", "C#2": "0.003 -1.380 -0.418", "C#3": "0.006 0.616 2.404", "C#4": "-1.743 1.620 -0.405", "C#5": "1.745 1.619 -0.402"}, "largest_force_left_eV/Å": 0.007}, "electrons_in_r²SCAN": {"net_spin_μB": 2, "moments_in_the_atoms'_spheres_μB": {"F#1": 0.08, "C#3": 0.28, "C#4": 0.36, "C#5": 0.34}, "least_gap_within_one_spin_at_the_k_point_eV": 1.02, "energies_of_other_net_spins_above_it_unrelaxed_eV": {"0 μB, with every electron paired (opposed spins weren't tried, and may lie lower)": 0.73, "4 μB": 2.05}}, "top_of_the_host's_phonon_bands_in_r²SCAN": "956 cm⁻¹, from the force constants of a perfect cell of 160 sites. Those lack the long-range field of the longest longitudinal optical waves, which may lie higher, or in a gap. Without that field a gap among the optical bands can also close, and a mode in it then isn't listed.", "local_modes": "In r²SCAN none was found about F#1, whose motion is shared among the host's own modes, or only weakly localised.", "light_atoms_in_r²SCAN": [{"atom": "F#1", "neighbours_Å": {"C#2": 1.442}, "principal_axes": [{"axis": "0.00 0.95 0.30", "force_constant_eV/Å²": 26.7, "own_wavenumber_cm⁻¹": 618, "quartiles_cm⁻¹": [330, 470, 910]}, {"axis": "1.00 -0.02 0.06", "force_constant_eV/Å²": 3.6, "own_wavenumber_cm⁻¹": 227, "quartiles_cm⁻¹": [160, 160, 200]}, {"axis": "0.06 0.30 -0.95", "force_constant_eV/Å²": 3.13, "own_wavenumber_cm⁻¹": 212, "quartiles_cm⁻¹": [140, 140, 200]}]}], "own_wavenumber_of_F#1_along_its_stiffest_axis": {"by_method_cm⁻¹": {"r²SCAN": 618, "HSE06": 665, "PBEsol": 609, "RPBE": 596}, "methods'_range_as_%_of_their_mean": 11.2}, "bonds_by_method_Å": {"F#1–C#2": {"r²SCAN": 1.442, "HSE06": 1.419, "PBEsol": 1.436, "RPBE": 1.451}}, "host_crystal": {"primitive_cell_Å": ["3.0779 0.0000 0.0000", "-1.5390 2.6655 0.0000", "0.0000 0.0000 10.0772"], "supercell_matrices": {"96 sites": [[4, 2, 0], [-2, 2, 0], [1, 2, 1]]}}, "run_times": ["r²SCAN relaxation, force constants and local modes, in VASP, in the small cell (96 atoms): 1,860 s on 16 vCPUs (AMD EPYC).", "HSE06 relaxation and displacements, in VASP, in the small cell (96 atoms): 4,532 s on 32 vCPUs (Intel Xeon).", "PBEsol relaxation and displacements, in VASP, in the small cell (96 atoms): 313 s on 16 vCPUs (Intel Xeon).", "RPBE relaxation and displacements, in VASP, in the small cell (96 atoms): 349 s on 16 vCPUs (AMD EPYC).", "r²SCAN single point at another spin, in VASP, in the small cell, 2 runs (96 atoms): 97 to 199 s each on 16 vCPUs (AMD EPYC, Intel Xeon)."]}